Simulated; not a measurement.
{"formula": "AuGaTe2", "space_group": "Ibam", "property": "Bader charges", "method": {"name": "r²SCAN+rVV10, with Bader's analysis of the density", "program": "our DFT code", "known_error": "In our tests on over 100 crystals, our DFT code's and VASP's mean charges of an element differed by 0.01 e in the median, and by about 0.3 e at most, in perchlorates, where our DFT code's match a calculation with all the electrons."}, "notes": ["A Bader charge is not an oxidation state: in a salt it's usually smaller, and in an alloy it also counts how the atoms share the space.", "Our own script averages the atoms' charges, and gives any maximum of the density on a bond between two like atoms of a non-metal or metalloid to those atoms.", "Electrons between the atoms, as in an electride, count as an atom's unless the density has a maximum there.", "The values leave out spin–orbit coupling."], "caution": "The crystal's structure or ground state is in some doubt; see the notes after the results.", "values": {"mean_charges_e": {"Au": -0.2, "Ga": 0.68, "Te": -0.24}, "mean_basin_volumes_Å3": {"Au": 28.2, "Ga": 17.0, "Te": 34.7}}, "structure": {"cell": {"a": 7.193, "b": 9.606, "c": 6.633}, "sites": [["Au", "4c", 0, 0, 0], ["Ga", "4b", 0.5, 0, 0.25], ["Te", "8j", 0.2017, 0.347, 0]], "relaxed_in": "r²SCAN+rVV10", "starting_structure": "a guess, made by putting other elements into another crystal's structure, and relaxing or resizing it with learned potentials"}, "ground_state": {"method": "r²SCAN+rVV10", "program": "our DFT code", "energy_above_hull_meV_per_atom": 3, "magnetic_order": "none"}, "notes_on_the_results": {"notes": ["The remaining notes are on the crystal's structure and ground state.", "The ground state's bands, in r²SCAN+rVV10, touch or overlap only slightly, and that functional can close a real gap."]}, "run_times": {"this_property": ["Our DFT code, r²SCAN+rVV10 single point with Bader charges (8 atoms, 384 k-points): 36 s on 4 vCPUs (AMD EPYC)."]}}